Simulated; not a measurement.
{"material": "amorphous Si₆₄Sc₂₇Sr₉ oxynitride with 32% N", "family": "silicate, aluminate and oxynitride glasses", "design": {"Al": 0, "Mg": 0, "Sr": 9, "La": 0, "Y": 0, "Sc": 27, "Ta": 0, "Ti": 0, "nitrogen": 32}, "nominal_atomic_percent": {"Si": 25.3, "Sc": 10.67, "Sr": 3.56, "O": 41.12, "N": 19.35}, "method": "One small cell of this glass, which a learned potential quenched from the melt. r²SCAN in the DFT code relaxed the atoms without spin, in a cell whose volume the potential had set, and HSE06 was run on the result. A gap lies between a cell's highest filled and lowest empty levels at Γ, so tail and defect states count. The formation energy is from the elements' crystals and O₂ and N₂ molecules, with no correction. The quench is many orders of magnitude faster than any real melt's, and the glass has no hydrogen or pores, so a deposited film may be denser or lighter. This composition may crystallise, unmix or lose nitrogen when it is really melted.", "check_against_measurements": "None of these values has been checked against measurements.", "atoms_in_the_cell": {"N": 16, "O": 33, "Sc": 8, "Si": 21, "Sr": 3}, "shows_crystalline_order": false, "formation_energy_ev_per_atom": -2.469, "r2scan_gap_ev": 3.23, "hse06_gap_ev": 4.286, "relaxation": {"converged": true, "steps": 8, "energy_change_ev": -0.17, "largest_force_left_ev_per_angstrom": 0.052}, "structure_from_the_learned_potential": {"cubic_cell_side_angstrom": 10.173, "positions_angstrom": {"N": [[7.85, 9.17, 0.215], [7.796, 9.545, 3.127], [2.814, 8.979, 2.45], [0.066, 9.456, 1.579], [0.576, 7.813, 3.998], [10.063, 7.826, 9.45], [1.901, 3.986, 6.414], [0.494, 5.546, 2.242], [6.456, 2.682, 3.283], [4.472, 3.843, 5.249], [0.817, 6.393, 7.341], [5.648, 5.861, 6.641], [7.937, 7.189, 8.285], [8.48, 1.548, 1.356], [5.535, 8.515, 7.434], [4.63, 3.42, 8.017]], "O": [[3.702, 0.249, 7.893], [0.535, 0.082, 4.002], [5.459, 8.08, 2.573], [9.386, 4.205, 7.191], [2.095, 9.218, 9.995], [5.434, 6.367, 9.222], [2.212, 3.121, 3.799], [6.892, 3.373, 6.654], [10.052, 0.355, 9.255], [4.243, 7.237, 4.551], [3.273, 3.739, 0.444], [1.118, 2.63, 1.321], [1.693, 2.352, 8.992], [2.29, 5.561, 4.182], [6.857, 7.7, 5.254], [3.536, 6.398, 1.946], [9.625, 4.34, 10.105], [9.186, 2.084, 5.668], [5.278, 0.377, 2.2], [7.61, 9.977, 6.309], [5.489, 9.751, 4.715], [2.01, 1.066, 6.022], [9.779, 8.762, 6.852], [8.226, 4.254, 2.109], [6.361, 3.058, 0.659], [6.174, 5.449, 3.972], [4.407, 4.046, 2.668], [4.563, 9.16, 10.101], [10.045, 5.319, 4.983], [8.343, 2.091, 8.268], [3.263, 1.155, 0.797], [6.185, 0.61, 8.728], [8.309, 6.452, 0.91]], "Sc": [[4.865, 2.219, 1.808], [2.398, 4.587, 2.178], [9.076, 9.127, 4.819], [8.23, 10.066, 8.347], [9.797, 2.351, 10.022], [0.823, 1.911, 4.795], [6.319, 2.57, 8.846], [2.934, 2.108, 7.394]], "Si": [[3.894, 7.637, 2.913], [2.756, 4.142, 4.973], [2.314, 2.438, 0.289], [8.508, 9.998, 1.612], [9.336, 5.157, 1.285], [1.054, 9.065, 2.928], [8.497, 2.93, 6.824], [0.479, 4.988, 6.502], [7.524, 2.779, 1.971], [6.211, 6.926, 7.942], [9.738, 7.407, 7.805], [3.287, 9.635, 0.852], [6.096, 9.538, 3.142], [6.301, 9.112, 5.98], [5.512, 3.912, 3.869], [5.681, 6.555, 5.071], [8.416, 7.649, 9.955], [0.684, 6.136, 3.821], [5.379, 4.136, 6.697], [4.952, 9.704, 8.586], [0.483, 9.261, 10.107]], "Sr": [[2.208, 8.877, 6.312], [5.896, 5.762, 1.3], [3.086, 5.413, 8.708]]}}, "structure_relaxed_by_dft": {"cubic_cell_side_angstrom": 10.173, "positions_angstrom": {"N": [[7.843, 9.125, 0.217], [7.772, 9.59, 3.147], [2.796, 8.992, 2.458], [0.028, 9.418, 1.584], [0.621, 7.825, 4.026], [10.087, 7.822, 9.435], [1.869, 3.927, 6.369], [0.505, 5.532, 2.25], [6.451, 2.684, 3.259], [4.489, 3.839, 5.241], [0.841, 6.372, 7.313], [5.63, 5.853, 6.658], [7.959, 7.189, 8.28], [8.464, 1.533, 1.32], [5.53, 8.51, 7.464], [4.624, 3.39, 8.007]], "O": [[3.698, 0.248, 7.877], [0.524, 0.117, 3.975], [5.446, 8.125, 2.614], [9.387, 4.183, 7.162], [2.093, 9.258, 10.029], [5.447, 6.364, 9.243], [2.256, 3.101, 3.787], [6.898, 3.366, 6.686], [10.038, 0.343, 9.273], [4.201, 7.238, 4.561], [3.279, 3.716, 0.495], [1.108, 2.56, 1.307], [1.724, 2.361, 8.981], [2.289, 5.543, 4.18], [6.801, 7.705, 5.261], [3.546, 6.429, 1.951], [9.666, 4.322, 10.102], [9.188, 2.036, 5.644], [5.237, 0.417, 2.206], [7.591, 9.94, 6.34], [5.466, 9.795, 4.747], [1.995, 1.052, 6.009], [9.797, 8.751, 6.827], [8.241, 4.238, 2.104], [6.363, 3.067, 0.636], [6.193, 5.455, 3.991], [4.426, 4.098, 2.664], [4.548, 9.143, 10.102], [10.042, 5.305, 4.961], [8.347, 2.076, 8.259], [3.301, 1.169, 0.761], [6.165, 0.611, 8.758], [8.353, 6.431, 0.893]], "Sc": [[4.846, 2.295, 1.787], [2.399, 4.6, 2.196], [9.073, 9.299, 4.864], [8.217, 10.045, 8.408], [9.804, 2.336, 10.024], [0.858, 1.948, 4.785], [6.33, 2.569, 8.82], [2.92, 2.082, 7.384]], "Si": [[3.887, 7.661, 2.923], [2.776, 4.132, 4.965], [2.321, 2.424, 0.292], [8.484, 9.988, 1.611], [9.357, 5.132, 1.28], [1.038, 9.067, 2.925], [8.504, 2.889, 6.807], [0.477, 4.97, 6.476], [7.519, 2.778, 1.948], [6.223, 6.923, 7.959], [9.768, 7.406, 7.791], [3.306, 9.66, 0.868], [6.067, 9.603, 3.171], [6.269, 9.105, 5.992], [5.522, 3.927, 3.853], [5.65, 6.549, 5.077], [8.448, 7.62, 9.94], [0.689, 6.143, 3.822], [5.377, 4.123, 6.704], [4.936, 9.704, 8.601], [0.485, 9.255, 10.122]], "Sr": [[2.174, 8.855, 6.215], [5.952, 5.857, 1.336], [3.06, 5.377, 8.712]]}}, "run_times": ["a learned potential's quench at 7 K/ps in LAMMPS, 4 melts to a run, 4 runs (399 to 400 atoms): 4,029 to 4,120 s each on 4 vCPUs (AMD EPYC).", "a learned potential's quench of 6 small cells in LAMMPS (81 atoms): 206 s on 4 vCPUs (AMD EPYC).", "r²SCAN relaxation, 6 runs (78 to 81 atoms): 35 to 63 s each on 16 vCPUs (Intel Xeon).", "r²SCAN single point, 6 runs (78 to 81 atoms): 7 to 12 s each on 16 vCPUs (Intel Xeon).", "HSE06 single point, 6 runs (78 to 81 atoms): 19 to 36 s each on 16 vCPUs (Intel Xeon)."]}